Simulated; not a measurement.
{"formula": "Y2CuB4O10", "space_group": "P2_1/c", "property": "effective masses", "method": {"name": "r²SCAN without spin–orbit coupling or phonons, as the bare bands' conductivity masses, averaged over each edge's carriers at 300 K", "program": "The DFT code and BoltzTraP2 26.3.1", "known_error": "We have no test on magnets or on bands as narrow as its electrons' and holes', whose masses depend strongly on the functional, and whose real carriers often hop as small polarons."}, "notes": ["A carrier's mass is the harmonic mean over directions.", "The distance to the next band is the least at one k-point, among the states within 0.1 eV of the edge.", "A density-of-states mass is that of one band with both spins which would hold as many carriers.", "The moments are held in their order, which a real crystal may have lost at 300 K. Another order, even of nearly the same energy, can halve or double a heavy mass.", "Values are capped at 50 mₑ. A heavier mass is only rough, and the interpolation's noise can make it far too light.", "Coordinates of k are in the reciprocal axes of the conventional cell.", "The remaining notes are on the crystal's structure and ground state.", "r²SCAN can choose the wrong magnetic order, or give one to a crystal that really has none."], "caution": "Some of these results are doubtful; see the notes after them.", "structure": {"cell": {"a": 4.567, "b": 7.258, "c": 9.321, "beta": 90.58}, "sites": [["Y", "4e", 0.0035, 0.1042, 0.6659], ["Cu", "2a", 0, 0, 0], ["B", "4e", 0.4615, 0.7336, 0.082], ["B", "4e", 0.4711, 0.0987, 0.1603], ["O", "4e", 0.2155, 0.5894, 0.3365], ["O", "4e", 0.2315, 0.6125, 0.0432], ["O", "4e", 0.3224, 0.5864, 0.6374], ["O", "4e", 0.3432, 0.1675, 0.2982], ["O", "4e", 0.3563, 0.2203, 0.0447]], "relaxed_in": "r²SCAN", "starting_structure": "a guess, made by putting other elements into another crystal's structure, and relaxing or resizing it with learned potentials"}, "values": {"electron_mass_mₑ": 18, "electron_masses_by_direction_mₑ": {"at 24° from [101]": 12, "along b": 24, "at 14° from [10−1]": 27}, "electron_density_of_states_mass_mₑ": 10, "effective_density_of_conduction_states_at_300_K_per_cm3": 8.5e+20, "conduction_bottom_at": "zone-boundary point k = (0.5, 0, 0)", "distance_to_the_next_conduction_band_of_its_spin_eV": 0.0, "distance_to_the_conduction_bottom_of_the_other_spin_eV": 3.5, "hole_mass_mₑ": 37, "hole_masses_by_direction_mₑ": {"along a": 27, "along b": 34, "normal to the ab plane": "over 50"}, "hole_density_of_states_mass_mₑ": 14, "effective_density_of_valence_states_at_300_K_per_cm3": 1.4e+21, "valence_top_at": "Γ", "distance_to_the_next_valence_band_of_its_spin_eV": 0.0, "distance_to_the_valence_top_of_the_other_spin_eV": 0.33}, "ground_state": {"method": "r²SCAN", "program": "dft", "energy_above_hull_meV_per_atom": 3, "magnetic_order": "ferromagnetic", "kind_of_order_is_decided_in_this_method": false}, "notes_on_the_results": {"notes": ["Holes, whose edge lies at Γ: 27.4 mₑ along a, 33.9 along b and 67 normal to the ab plane, with a harmonic mean of 37.1. Their density-of-states mass, that of one band with both spins which would hold as many carriers as all their valleys do, is 14.3 mₑ. At the edge's own wavevector, the next band of its spin lies 0.07 eV lower. Among the states within 0.1 eV of the edge, that vertical distance falls to zero. The other spin's edge lies about 0.33 eV lower.", "The gap of these bands, 1.39 eV, is well under HSE06's, 3.84, but HSE06 can overstate the gaps of such compounds, so either may be the nearer.", "The remaining notes are on the crystal's structure and ground state.", "The magnetic order is undecided, since the lowest states are too close to rank with confidence.", "Without a U, the gap in r²SCAN of a compound with moments on an open d shell can be several times too narrow."]}, "run_times": {"this_property": ["r²SCAN single point with band energies, 5 runs (34 atoms, 120 k-points, spin-polarised): from 25 s (bands at 1 k-point) to 85 s (bands at 320 k-points) on 16 vCPUs (AMD EPYC), summing to 4.5 min.", "BoltzTraP2, band interpolation and Boltzmann transport (34 atoms, 6 bands, 243 irreducible k-points): 4 s on 4 vCPUs (AMD EPYC).", "Together these used 72 vCPU-minutes."]}}